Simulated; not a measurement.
{"formula": "BaSc4Al5", "space_group": "P4/mmm", "property": "orbital make-up of the electronic states", "method": {"name": "r²SCAN, with Löwdin's projections of the states", "program": "our DFT code", "known_error": "In our tests on 61 crystals, our DFT code and VASP agreed within 0.05 eV on a centre and 1 point on a share nine times in ten, but another choice of orbitals often changes a share by 10 to 60% of itself, and typically moves a centre by 0.1 eV, or by 0.3 for an early metal's d and 0.7 for a metal's p."}, "notes": ["Our DFT code projects the states on free atoms' orbitals, made orthogonal by Löwdin's method, and our own script averages over energy, so counts and shares are approximate.", "A shell's centre is the mean energy of the middle 80% of its filled states, over all its element's atoms, and its marks are the means around their 10% and 90% points. Its count includes its share of the bonds, so a formally empty shell has one too.", "Energies are from the Fermi level, and states are counted down to −17 eV. A shell may have gaps between its marks, so its centre is a mean and needn't be a level. Weight in a distant band can pull a mark far out, and the centre too.", "Densities of states are of both spins, and are converged to about 5%, except beside narrow peaks and in dips. Those at the Fermi level are averaged over about 0.1 eV, so beside a steep edge they take in its tail.", "The rest of the states lies in shells that aren't named, such as most elements' outer s, or in no orbital, as between the atoms. Most metals' empty p shells aren't projected on, so their neighbours' counts and shares take in part of that weight.", "The empty d shell of Ba is projected on for the shares, and not for the counts.", "The d shells of Ba and Sc are wide enough to take in part of the neighbours' states, so their weight in the filled states and at the Fermi level can be too high.", "These states are calculated without spin–orbit coupling, which would split Ba 5p."], "caution": "The crystal's structure or ground state is in some doubt; see the notes after the results.", "structure": {"cell": {"a": 3.494, "c": 17.779}, "sites": [["Ba", "1a", 0, 0, 0], ["Sc", "2g", 0, 0, 0.2276], ["Sc", "2g", 0, 0, 0.4095], ["Al", "1d", 0.5, 0.5, 0.5], ["Al", "2h", 0.5, 0.5, 0.1424], ["Al", "2h", 0.5, 0.5, 0.3185]], "relaxed_in": "r²SCAN", "starting_structure": "a guess, made by putting other elements into a known structure and scaling its cell"}, "values": {"filled_shells": {"Ba 5p": {"electrons_per_atom": 5.9, "centre_eV": -14.06, "lower_mark_eV": -14.9, "upper_mark_eV": -13.2}, "Sc 3d": {"electrons_per_atom": 2.0, "centre_eV": -1.83, "lower_mark_eV": -4.8, "upper_mark_eV": -0.3}, "Al 3p": {"electrons_per_atom": 2.4, "centre_eV": -2.44, "lower_mark_eV": -5.7, "upper_mark_eV": -0.8}}, "states_at_the_fermi_level_per_eV_per_atom": 0.54, "mean_states_per_eV_per_atom_in_ranges_from_the_fermi_level": {"−1.5 to 0 eV": 0.53, "−0.3 to 0 eV": 0.47, "0 to 0.3 eV": 0.58, "0 to 1.5 eV": 1.01}, "shares_at_the_fermi_level_percent": {"Sc 3d": 47, "Al 3p": 25, "Ba 5d": 13, "the rest": 15}, "states_at_the_fermi_level_per_eV_per_atom_of_its_element": {"Ba 5d": 0.69, "Sc 3d": 0.64, "Al 3p": 0.27}}, "ground_state": {"method": "r²SCAN", "program": "our DFT code", "energy_above_hull_meV_per_atom": 82, "magnetic_order": "none"}, "notes_on_the_results": {"notes": ["Within 1.5 eV of the Fermi level the density of states, per eV and atom and averaged over about 0.1 eV, is highest (1.47) at the upper end of that range. Within 1.5 eV of the Fermi level it is lowest (0.44) at −0.35 eV.", "The remaining notes are on the crystal's structure and ground state.", "The crystal's relaxation moved far from the starting structure."]}, "run_times": {"this_property": ["Our DFT code, r²SCAN single point with density of states, 2 runs (10 atoms, 300 k-points, 1,444-point k-mesh for the density of states): 11 to 13 s each on 16 vCPUs (AMD EPYC).", "Of these, the runs added for the analysis of the shells (methods run: r²SCAN) used 2.9 vCPU-minutes.", "Of these, the runs added for the analysis of the Fermi level (methods run: r²SCAN) used 3.5 vCPU-minutes.", "A calculation may also rest on runs that weren't added for it."]}}